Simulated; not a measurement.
{"subject": "Segregation of W to the Σ13 (431)[-111] symmetric tilt boundary of Cu (fcc)", "series": ["Guests at the Σ13 (431)[-111] symmetric tilt boundary of Cu (fcc), in which the guest changes", "W at the grain boundaries of Cu (fcc), in which the boundary changes", "W at the Σ13 (431)[-111] symmetric tilt boundary of fcc metals, in which the host changes"], "method": "Plane-wave PAW r²SCAN, at a cutoff of 450 eV, with no spin–orbit coupling, zero-point energy or entropy. The periodic cell has 204 sites and one guest for every 0.98 nm² of the boundary, 9.8 Å from its images. Its size is fixed, and its second boundary, whose atoms are held, is 12.2 Å away. The learned potential PET-MAD proposed forms at the boundary from 27 starts. r²SCAN relaxed 7 of those forms, mostly the likeliest to be lowest. The perfect crystal, in a cell of 108 sites, was searched likewise. The starts had the guest both on sites and in holes, and an atom that it replaces goes to the perfect crystal. A guest beside a vacancy wasn't tried, and a large one may lie lower there. Relaxations ran to 0.015 eV/Å, looser than the program's default, on 4 k-points with a Gaussian smearing of 0.25 eV. Each energy is a single point on 25 k-points, at a smearing of 0.15 eV, with a search for lower electronic states, extrapolated to no smearing. In those the program solves a few k-points and interpolates to the rest, which isn't its default, and the search's trials take a coarser mesh. The other cells' meshes are about as dense. The other methods are such single points on r²SCAN's lowest structures, scaled to their own volume of Cu: PBEsol (360 eV, lengths × 0.9964) and RPBE (360 eV, lengths × 1.0269). Neighbours are an element's atoms up to 1.25 times as far as its nearest. A segregation energy is a form's energy less that of the guest's lowest form in the perfect crystal, so a negative one means that the boundary binds it. Whether the guest would dissolve or precipitate isn't tested.", "known_errors": "In our tests on 14 cases in metals, twice the area moved the lowest segregation energy by 0.04 eV on average (6% of the mean size, and at most 0.20 eV), and the change in the work of separation by 0.05 eV on average (5% of the mean size, and at most 0.39 eV). Harder searches on other potentials found a form over 0.05 eV lower, in the bulk or at the boundary, in none of 40 random cases, and on the faces in 1 of 40.", "lab_check": "This sort missed its lab check, of segregation energies in metals. Differences between guests' enthalpies in one metal were off by 0.43 eV, or 139% of their measured size. The median of three of our higher-energy boundaries stood for a polycrystal. Ours is the lowest site's energy at 0 K, while a measurement is made hot, and averages over many sites.", "clean_boundary": {"method": "r²SCAN", "crystal": "fcc", "sigma": 13, "disorientation_deg": 27.8, "energy_J_m2": 0.94, "excess_volume_A": 0.28, "work_of_separation_J_m2": 2.81, "roomiest_hole_radius_A": 1.92, "roomiest_hole_radius_in_the_bulk_A": 1.79, "repeat_in_coincidence_cells": 1, "found_by": "A search of 692 trials on interatomic potentials, ranked by the learned PET-MAD, varied the grains' slide, the boundary's number of atoms and its repeat, at the crystal's composition. r²SCAN relaxed the lowest candidates, and this is the lowest of those that ended soundly, or the simplest that ties with it. Another form lies within 3% of its energy."}, "in_the_perfect_crystal": [{"form": "in place of Cu", "r²SCAN": {"site_without_the_guest": {"neighbours": "12 Cu at a mean 2.53 Å", "Voronoi_volume_A3": 11.4}, "guest_to_neighbours_A": {"Cu": [2.57, 2.57, 2.57, 2.57, 2.57, 2.57, 2.57, 2.57, 2.57, 2.57, 2.57, 2.57]}, "guest_Voronoi_volume_A3": 12.0, "largest_move_of_the_host_A": 0.04, "guest_Bader_charge_e": 0.57, "guest_Hirshfeld_moment_muB": 0.0}, "PBEsol": {"guest_Hirshfeld_moment_muB": 0.0}, "RPBE": {"guest_Hirshfeld_moment_muB": 0.0}}], "at_the_boundary": [{"form": "in place of Cu, on the plane (the roomiest site)", "such_places_per_nm2": 3.07, "r²SCAN": {"site_without_the_guest": {"neighbours": "13 Cu at a mean 2.74 Å", "Voronoi_volume_A3": 13.7}, "guest_to_neighbours_A": {"Cu": [2.54, 2.59, 2.6, 2.6, 2.63, 2.63, 2.65, 2.67, 2.67, 3.07, 3.08, 3.08, 3.08]}, "guest_Voronoi_volume_A3": 14.0, "largest_move_of_the_host_A": 0.1, "guest_Bader_charge_e": 0.63, "guest_Hirshfeld_moment_muB": 0.0, "segregation_energy_eV": -0.47}, "PBEsol": {"guest_Hirshfeld_moment_muB": 0.0}, "RPBE": {"guest_Hirshfeld_moment_muB": 0.0}}, {"form": "in place of Cu, on the plane", "such_places_per_nm2": 3.07, "r²SCAN": {"site_without_the_guest": {"neighbours": "13 Cu at a mean 2.66 Å", "Voronoi_volume_A3": 12.8}, "guest_to_neighbours_A": {"Cu": [2.51, 2.56, 2.59, 2.6, 2.65, 2.66, 2.68, 2.68, 2.68, 2.8, 2.8, 2.8, 2.82]}, "guest_Voronoi_volume_A3": 13.3, "largest_move_of_the_host_A": 0.16, "guest_Bader_charge_e": 0.61, "guest_Hirshfeld_moment_muB": 0.0, "segregation_energy_eV": -0.44}}, {"form": "in place of Cu, 1.6 Å from the plane", "such_places_per_nm2": 6.14, "r²SCAN": {"site_without_the_guest": {"neighbours": "11 Cu at a mean 2.56 Å", "Voronoi_volume_A3": 12.3}, "guest_to_neighbours_A": {"Cu": [2.5, 2.56, 2.59, 2.61, 2.62, 2.63, 2.65, 2.66, 2.67, 2.75, 2.79, 2.94, 2.95]}, "guest_Voronoi_volume_A3": 13.2, "largest_move_of_the_host_A": 0.24, "guest_Bader_charge_e": 0.6, "guest_Hirshfeld_moment_muB": 0.0, "segregation_energy_eV": -0.32}}, {"form": "in place of Cu, 3.1 Å from the plane", "such_places_per_nm2": 6.14, "r²SCAN": {"site_without_the_guest": {"neighbours": "11 Cu at a mean 2.53 Å", "Voronoi_volume_A3": 11.9}, "guest_to_neighbours_A": {"Cu": [2.52, 2.52, 2.55, 2.55, 2.58, 2.59, 2.6, 2.61, 2.64, 2.67, 2.67, 2.83]}, "guest_Voronoi_volume_A3": 12.6, "largest_move_of_the_host_A": 0.18, "guest_Bader_charge_e": 0.59, "guest_Hirshfeld_moment_muB": 0.0, "segregation_energy_eV": -0.27}}, {"form": "in place of Cu, 2.4 Å from the plane", "such_places_per_nm2": 6.14, "r²SCAN": {"site_without_the_guest": {"neighbours": "11 Cu at a mean 2.53 Å", "Voronoi_volume_A3": 11.9}, "guest_to_neighbours_A": {"Cu": [2.51, 2.53, 2.54, 2.55, 2.59, 2.62, 2.63, 2.63, 2.63, 2.63, 2.64, 2.89, 2.99]}, "guest_Voronoi_volume_A3": 12.5, "largest_move_of_the_host_A": 0.16, "guest_Bader_charge_e": 0.6, "guest_Hirshfeld_moment_muB": 0.0, "segregation_energy_eV": -0.25}}, {"form": "in place of Cu, 1.3 Å from the plane", "such_places_per_nm2": 6.14, "r²SCAN": {"site_without_the_guest": {"neighbours": "12 Cu at a mean 2.56 Å", "Voronoi_volume_A3": 11.8}, "guest_to_neighbours_A": {"Cu": [2.52, 2.54, 2.56, 2.56, 2.58, 2.58, 2.6, 2.62, 2.63, 2.64, 2.66, 2.71]}, "guest_Voronoi_volume_A3": 12.5, "largest_move_of_the_host_A": 0.19, "guest_Bader_charge_e": 0.58, "guest_Hirshfeld_moment_muB": 0.0, "segregation_energy_eV": -0.23}}, {"form": "in place of Cu, 3.5 Å from the plane (the tightest site)", "such_places_per_nm2": 6.14, "r²SCAN": {"site_without_the_guest": {"neighbours": "12 Cu at a mean 2.52 Å", "Voronoi_volume_A3": 11.3}, "guest_to_neighbours_A": {"Cu": [2.49, 2.54, 2.55, 2.55, 2.56, 2.56, 2.56, 2.57, 2.58, 2.59, 2.61, 2.63]}, "guest_Voronoi_volume_A3": 11.9, "largest_move_of_the_host_A": 0.1, "guest_Bader_charge_e": 0.58, "guest_Hirshfeld_moment_muB": 0.0, "segregation_energy_eV": -0.09}}], "lowest_form": {"segregation_energy_eV": {"r²SCAN": -0.47, "PBEsol": -0.5, "RPBE": -0.26}, "agreement": "The methods agree on the sign. In r²SCAN, PBEsol and RPBE the boundary binds the guest. They span 0.24 eV, or 48% of the largest."}, "cohesion": {"method": "The cell is parted at the weakest cut that was found for the clean boundary (others may be as weak) by 13 Å of vacuum, with a dipole correction, and relaxed. The change in the work of separation is the guest's energy on the faces less that in its lowest form at the boundary (Rice and Wang's measure), so a positive one strengthens it and a negative one embrittles it. This is ideal brittle parting, with no plasticity, and it matters only as far as the guest gathers there. r²SCAN relaxed 4 of the potential's forms on the faces.", "lab_check": "This sort passed its lab check, of the sign of a guest's effect on cohesion in metals. Most of those measurements are loose, and the size of the change is unchecked.", "with_the_guest_in_its_lowest_form_on_or_just_under_either_face": {"form": "in place of Cu, 2.2 Å beneath the outermost plane of a face", "r²SCAN": {"site_without_the_guest": {"neighbours": "12 Cu at a mean 2.52 Å", "Voronoi_volume_A3": 11.3}, "guest_to_neighbours_A": {"Cu": [2.43, 2.54, 2.56, 2.56, 2.57, 2.58, 2.58, 2.58, 2.59, 2.59, 2.61, 2.63]}, "guest_Voronoi_volume_A3": 12.0, "largest_move_of_the_host_A": 0.16, "guest_Bader_charge_e": 0.62, "guest_Hirshfeld_moment_muB": 0.0, "change_in_work_function_eV": -0.12, "segregation_energy_eV": -0.43}, "PBEsol": {"guest_Hirshfeld_moment_muB": 0.0}, "RPBE": {"guest_Hirshfeld_moment_muB": 0.0}, "change_in_work_of_separation_eV_per_guest": {"r²SCAN": 0.05, "PBEsol": 0.09, "RPBE": -0.12}, "at_this_coverage": {"r²SCAN": {"J_m2": 0.01, "percent_of_the_clean_work": 0.3}}, "agreement": "The methods disagree on the sign. In RPBE it lowers the work of separation of the boundary. In PBEsol it raises the work of separation of the boundary. In r²SCAN the value is within 0.05 eV of zero. They span 0.21 eV, or 175% of the largest."}, "with_the_guest_left_where_that_cut_finds_it": {"form": "in place of Cu, 0.9 Å beneath the outermost plane of a face, though open to the vacuum", "r²SCAN": {"site_without_the_guest": {"neighbours": "9 Cu at a mean 2.51 Å"}, "guest_to_neighbours_A": {"Cu": [2.5, 2.53, 2.54, 2.54, 2.54, 2.54, 2.54, 2.55, 2.57]}, "largest_move_of_the_host_A": 0.1, "guest_Bader_charge_e": 0.55, "guest_Hirshfeld_moment_muB": 0.65, "change_in_work_function_eV": 0.07, "segregation_energy_eV": 0.52}, "PBEsol": {"guest_Hirshfeld_moment_muB": 0.0}, "RPBE": {"guest_Hirshfeld_moment_muB": 0.37}, "change_in_work_of_separation_eV_per_guest": {"r²SCAN": 0.99, "PBEsol": 1.04, "RPBE": 0.88}, "at_this_coverage": {"r²SCAN": {"J_m2": 0.16, "percent_of_the_clean_work": 5.8}}, "agreement": "The methods agree on the sign. In r²SCAN, PBEsol and RPBE it raises the work of this parting, which isn't the easiest. They span 0.16 eV, or 15% of the largest."}}, "structure": {"about": "The lowest form at the boundary, relaxed in r²SCAN, in Å, from the guest outwards. The boundary is normal to z.", "cell": [[8.258, 5.263, 0.0], [-2.064, 10.526, 0.0], [0.0, 0.0, 24.396]], "atoms": "W 0.00 0.00 0.00; Cu -2.28 -1.12 0.00; Cu -0.24 -2.58 0.00; Cu -0.27 2.22 1.33; Cu -0.27 2.22 -1.33; Cu 1.88 0.87 1.62; Cu 1.88 0.87 -1.62; Cu -2.28 1.36 0.00; Cu 1.83 -1.55 -1.17; Cu 1.83 -1.55 1.17; Cu -0.18 0.45 3.03; Cu -0.17 0.46 -3.04; Cu -0.28 -1.95 2.36; Cu -0.27 -1.95 -2.37; Cu -2.27 -0.47 -2.18; Cu -2.28 -0.47 2.19; Cu 1.82 2.74 0.00; Cu -2.31 1.88 -2.77; Cu -2.32 1.88 2.76; Cu 1.82 -0.94 3.52; Cu 1.83 -0.94 -3.52; Cu -2.34 -3.11 -1.34; Cu -2.34 -3.12 1.33; Cu 3.99 -1.06 0.01; Cu 3.92 1.37 -0.01; Cu -0.18 4.24 0.00; Cu 1.87 -3.88 -0.01; Cu 1.78 3.31 2.41; Cu 1.78 3.31 -2.41; Cu 3.90 -0.48 2.22; Cu 3.91 -0.48 -2.21; Cu -2.32 3.70 -1.17; Cu -2.33 3.70 1.17; Cu -4.31 0.86 -1.60; Cu -4.32 0.85 1.59; Cu -0.18 -4.42 -1.62; Cu -0.19 -4.43 1.61; Cu 1.82 -3.39 2.76; Cu 1.83 -3.39 -2.76; Cu 1.84 1.48 4.16; Cu -0.25 2.87 3.82; Cu -0.24 2.88 -3.82; Cu 1.85 1.49 -4.16; Cu -2.29 -2.37 -3.80; Cu -2.30 -2.38 3.80; Cu -0.24 -1.35 4.85; Cu -0.23 -1.35 -4.86; Cu -2.27 0.08 -4.55; Cu -2.27 0.07 4.55; Cu 3.87 -3.10 1.32; Cu 3.88 -3.08 -1.33; Cu 3.90 1.88 2.78; Cu 3.90 1.88 -2.78; Cu -4.36 2.75 0.00; Cu -0.23 4.77 2.23; Cu -0.22 4.77 -2.22; Cu 3.85 3.69 1.17; Cu 3.85 3.70 -1.17; Cu -0.23 -3.78 4.13; Cu -0.22 -3.78 -4.14; Cu -2.02 -5.26 -0.02; Cu -0.21 1.07 5.56; Cu -0.21 1.07 -5.57; Cu 2.09 5.27 -0.03; Cu -4.36 -0.93 -3.51; Cu -4.37 -0.94 3.51; Cu 3.88 -2.39 3.80; Cu 3.89 -2.39 -3.80; Cu 3.91 0.07 4.57; Cu 3.92 0.08 -4.57; Cu -2.31 4.32 3.52; Cu -2.30 4.32 -3.52; Cu -2.25 -4.81 -3.10; Cu -2.26 -4.81 3.09; Cu 1.82 -2.77 5.21; Cu 1.83 -2.77 -5.21; Cu -4.35 1.48 -4.14; Cu -4.36 1.48 4.14; Cu -2.30 2.49 -5.22; Cu -2.30 2.48 5.22; Cu 1.84 -0.33 5.94; Cu 1.85 -0.33 -5.94; Cu 1.83 3.91 4.87; Cu 1.84 3.91 -4.87; Cu 1.87 5.71 3.08; Cu 1.88 5.72 -3.08; Cu -2.29 -1.77 6.26; Cu -2.28 -1.76 -6.26; Cu 3.90 2.49 5.22; Cu 3.90 2.50 -5.22; Cu -0.22 5.34 4.57; Cu -0.21 5.34 -4.57; Cu -0.23 3.49 6.27; Cu -0.22 3.49 -6.27; Cu 1.83 2.09 6.64; Cu 1.84 2.09 -6.64; Cu -2.28 -4.18 -5.57; Cu -2.28 -4.19 5.57; Cu -0.23 -3.18 6.63; Cu -0.23 -3.17 -6.63; Cu -4.34 -0.33 -5.94; Cu -4.35 -0.33 5.94; Cu -2.27 0.67 6.98; Cu -0.21 -0.74 7.33; Cu -2.27 0.67 -6.98; Cu -0.21 -0.74 -7.34; Cu 3.90 -1.77 6.26; Cu 3.91 -1.77 -6.27; Cu -2.34 -7.21 -2.40; Cu -2.35 -7.22 2.39; Cu 3.92 0.67 6.99; Cu 3.92 0.68 -6.99; Cu 1.83 -2.18 7.63; Cu 1.83 -2.18 -7.63; Cu -0.22 -5.59 -5.94; Cu -0.22 -5.60 5.94; Cu -4.36 2.09 -6.63; Cu -4.36 2.09 6.63; Cu -0.22 1.68 8.06; Cu -0.22 1.68 -8.07; Cu -2.30 -6.62 -4.87; Cu -2.31 -6.63 4.87; Cu -2.30 3.08 7.63; Cu -2.30 3.09 -7.63; Cu 1.85 -4.59 6.99; Cu 1.86 -4.58 -6.99; Cu 1.86 0.29 8.39; Cu 1.86 0.29 -8.39; Cu 1.85 6.34 5.57; Cu 1.85 6.34 -5.57; Cu 1.86 4.52 7.34; Cu 1.86 4.52 -7.34; Cu -2.27 -1.16 8.68; Cu -2.27 -1.16 -8.68; Cu 3.89 3.09 7.64; Cu -2.28 -3.58 8.06; Cu 3.90 3.09 -7.64; Cu -2.28 -3.58 -8.06; Cu -4.33 0.29 8.39; Cu -4.33 0.29 -8.40; Cu -0.25 -2.55 9.13; Cu -0.25 -2.55 -9.13; Cu 3.92 -1.16 8.68; Cu 3.93 -1.16 -8.69; Cu -0.20 4.10 8.68; Cu -0.20 4.10 -8.69; Cu 1.81 2.71 9.13; Cu 1.81 2.71 -9.13; Cu -2.27 -6.00 -7.34; Cu -2.28 -6.01 7.33; Cu -0.20 -4.98 8.39; Cu -0.20 -4.97 -8.39; Cu -2.27 1.29 9.44; Cu -2.27 1.29 -9.45; Cu -0.17 -0.15 9.81; Cu -0.17 -0.15 -9.81; Cu 1.85 -1.61 9.98; Cu 1.85 -1.61 -9.99; Cu 3.92 1.29 9.45; Cu 3.92 1.29 -9.45; Cu 1.85 -3.98 9.45; Cu 1.85 -3.97 -9.45; Cu -4.38 2.71 9.13; Cu -4.38 2.71 -9.13; Cu 1.84 6.94 8.06; Cu 1.84 6.95 -8.07; Cu -0.26 2.30 10.60; Cu -0.26 2.30 -10.61; Cu -2.28 3.65 9.98; Cu -2.28 3.66 -9.98; Cu 1.87 0.98 10.88; Cu 1.87 0.98 -10.88; Cu 1.90 5.11 9.81; Cu 1.90 5.12 -9.81; Cu -2.33 -2.96 10.60; Cu -2.33 -2.96 -10.61; Cu -2.27 -0.55 11.03; Cu -2.27 -0.55 -11.03; Cu 3.91 3.65 9.98; Cu 3.91 3.66 -9.99; Cu -2.23 -5.41 9.81; Cu -2.23 -5.41 -9.81; Cu 3.86 -2.96 10.60; Cu 3.86 -2.96 -10.61; Cu -0.19 -4.28 10.88; Cu -0.19 -4.28 -10.88; Cu 3.92 -0.55 11.03; Cu 3.92 -0.55 -11.03; Cu -4.32 0.98 10.88; Cu -4.32 0.98 -10.88; Cu -0.20 4.72 11.03; Cu -0.20 4.72 -11.03; Cu -0.23 0.41 12.20; Cu 1.76 -1.05 12.20; Cu -0.49 -2.11 12.20; Cu -2.31 1.79 12.20; Cu 1.58 3.15 12.20; Cu 1.82 -3.47 12.20; Cu 3.88 1.79 12.20; Cu -4.43 -1.05 12.20; Cu -2.36 4.22 12.20; Cu -2.29 -4.85 12.20; Cu 1.83 5.67 12.20; Cu -2.55 -7.38 12.20"}, "run_times": ["relaxations with the learned potential PET-MAD, which propose the guest's sites, 3 runs (108 to 204 atoms): 102 to 236 s each on 16 vCPUs (AMD EPYC, Intel Xeon).", "r²SCAN relaxation, 4 runs (108 to 109 atoms): 95 to 440 s each on 8 vCPUs (AMD EPYC).", "r²SCAN single point, with a search for lower electronic states, in the DFT code (108 atoms): 354 s on 16 vCPUs (AMD EPYC).", "r²SCAN single point, with a search for lower electronic states, in the DFT code, 2 runs (108 to 204 atoms): 29 to 66 s each on one H200.", "PBEsol stresses of the perfect crystal, for its lattice, in the DFT code (1 atoms): 4 s on 16 vCPUs (AMD EPYC).", "PBEsol single point, with a search for lower electronic states, in the DFT code, 2 runs (108 atoms): 319 to 546 s each on 8 vCPUs (AMD EPYC, Intel Xeon).", "RPBE stresses of the perfect crystal, for its lattice, in the DFT code (1 atoms): 5 s on 16 vCPUs (AMD EPYC).", "RPBE single point, with a search for lower electronic states, in the DFT code, 2 runs (108 atoms): 466 to 915 s each on 8 vCPUs (AMD EPYC).", "r²SCAN relaxation, 9 runs (204 atoms): 140 to 808 s each on 16 vCPUs (AMD EPYC, AMD EPYC 9755, Intel Xeon 6975P-C).", "r²SCAN relaxation, 6 runs (204 atoms): 12 to 43 s each on one H100.", "r²SCAN single point, with a search for lower electronic states, in the DFT code (204 atoms): 604 s on 32 vCPUs (AMD EPYC).", "r²SCAN single point, with a search for lower electronic states, in the DFT code, 9 runs (204 atoms): 44 to 78 s each on one H100.", "PBEsol single point, with a search for lower electronic states, in the DFT code, 3 runs (204 atoms): 35 to 42 s each on one H100.", "PBEsol single point, with a search for lower electronic states, in the DFT code, 2 runs (204 atoms): 27 to 35 s each on one H200.", "RPBE single point, with a search for lower electronic states, in the DFT code, 3 runs (204 atoms): 40 to 66 s each on one H100.", "RPBE single point, with a search for lower electronic states, in the DFT code, 2 runs (204 atoms): 30 to 37 s each on one H200."]}